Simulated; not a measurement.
{"series": "Adsorption of the compounds MF6 on α-cristobalite SiO₂(101) with 2.4 OSiMe₃ and 2.4 OH per nm², beyond DFT", "what_changes": "the central atom M", "about": "These values are gathered from the members' own records, and the series may have further members that aren't given here. A pair of members is compared in the methods that have both. The methods disagree on it if two put it in opposite orders, each by more than any stated margin, and it's otherwise too close to tell if one is within that margin. Signs are counted likewise. A percentage is null where the mean size is within the margin. Agreement between methods doesn't show that they're right.", "quantities": [{"quantity": "adsorption energy, in eV", "methods_and_checks": ["Plane-wave PAW DFT, with one adsorbate in a periodic slab's cell. A learned potential proposed the poses, r²SCAN+rVV10 relaxed the best, and the other functionals took its lowest structure, which they relaxed again on metals and left as it was elsewhere, so another form may be lower in them. Each value is for the lowest structure found in which the adsorbate stays whole, counted from the clean slab and the free adsorbate, and is negative for binding. A member that reacted in every start, or in effect in its lowest structure, is missing. Reactions weren't searched for and no barrier was calculated, so a member with no remark on a lower product may be only metastable too. Members can also differ in their cell, as each one's coverage shows, and unlike surfaces in their slab's thickness and in how fully they're ended. The methods beyond DFT are single points on r²SCAN+rVV10's structures. The RPA takes the whole slab and PBEsol's orbitals, and rSE adds renormalised single excitations. A CCSD(T)-corrected value is RPA+rSE's on the slab, or failing that r²SCAN+rVV10's, plus CCSD(T)'s difference from it on a capped cluster."], "members": [{"member": "MoF6", "note": "0.6 per nm²; no bond to the surface, reaching below the outermost atoms; in r²SCAN+rVV10 its class is unchecked against measurements; in CCSD(T) its class is unchecked against measurements", "CCSD(T)-corrected": -0.38, "RPA+rSE": -0.45, "RPA": -0.18, "r²SCAN+rVV10": -0.4, "rev-vdW-DF2": -0.23, "RPBE-D3": -0.27, "HSE06-D3": -0.37, "ωB97M-V": -0.35}, {"member": "WF6", "note": "0.6 per nm²; no bond to the surface, reaching below the outermost atoms; in r²SCAN+rVV10 its class is unchecked against measurements; in CCSD(T) its class is unchecked against measurements", "CCSD(T)-corrected": -0.33, "RPA+rSE": -0.38, "RPA": -0.2, "r²SCAN+rVV10": -0.37, "rev-vdW-DF2": -0.2, "RPBE-D3": -0.29, "HSE06-D3": -0.37, "ωB97M-V": -0.35}], "agreement": {"margin": 0.05, "all methods": {"on_each_member's_sign": {"agree": 2, "disagree": 0}, "on_each_pair's_order": {"agree": 0, "disagree": 0, "too_close_to_tell": 1}}, "RPA+rSE against CCSD(T)-corrected": {"on_each_member's_sign": {"agree": 2, "disagree": 0}, "on_each_pair's_order": {"agree": 0, "disagree": 0, "too_close_to_tell": 1}, "mean_difference": -0.06, "mean_absolute_difference_as_percent_of_the_mean_size": 16.9, "mean_absolute_difference_in_changes_between_members_as_percent_of_their_mean_size": null}, "RPA against CCSD(T)-corrected": {"on_each_member's_sign": {"agree": 2, "disagree": 0}, "on_each_pair's_order": {"agree": 0, "disagree": 0, "too_close_to_tell": 1}, "mean_difference": 0.165, "mean_absolute_difference_as_percent_of_the_mean_size": 46.5, "mean_absolute_difference_in_changes_between_members_as_percent_of_their_mean_size": null}, "r²SCAN+rVV10 against CCSD(T)-corrected": {"on_each_member's_sign": {"agree": 2, "disagree": 0}, "on_each_pair's_order": {"agree": 0, "disagree": 0, "too_close_to_tell": 1}, "mean_difference": -0.03, "mean_absolute_difference_as_percent_of_the_mean_size": 8.5, "mean_absolute_difference_in_changes_between_members_as_percent_of_their_mean_size": null}, "rev-vdW-DF2 against CCSD(T)-corrected": {"on_each_member's_sign": {"agree": 2, "disagree": 0}, "on_each_pair's_order": {"agree": 0, "disagree": 0, "too_close_to_tell": 1}, "mean_difference": 0.14, "mean_absolute_difference_as_percent_of_the_mean_size": 39.4, "mean_absolute_difference_in_changes_between_members_as_percent_of_their_mean_size": null}, "RPBE-D3 against CCSD(T)-corrected": {"on_each_member's_sign": {"agree": 2, "disagree": 0}, "on_each_pair's_order": {"agree": 0, "disagree": 0, "too_close_to_tell": 1}, "mean_difference": 0.075, "mean_absolute_difference_as_percent_of_the_mean_size": 21.1, "mean_absolute_difference_in_changes_between_members_as_percent_of_their_mean_size": null}, "HSE06-D3 against CCSD(T)-corrected": {"on_each_member's_sign": {"agree": 2, "disagree": 0}, "on_each_pair's_order": {"agree": 0, "disagree": 0, "too_close_to_tell": 1}, "mean_difference": -0.015, "mean_absolute_difference_as_percent_of_the_mean_size": 7.0, "mean_absolute_difference_in_changes_between_members_as_percent_of_their_mean_size": null}, "ωB97M-V against CCSD(T)-corrected": {"on_each_member's_sign": {"agree": 2, "disagree": 0}, "on_each_pair's_order": {"agree": 0, "disagree": 0, "too_close_to_tell": 1}, "mean_difference": 0.005, "mean_absolute_difference_as_percent_of_the_mean_size": 7.0, "mean_absolute_difference_in_changes_between_members_as_percent_of_their_mean_size": null}}}]}